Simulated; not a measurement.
{"reaction": "Rh(CH2CHCH2)3 + Al(CH3)3 → Rh(CH2CHCH2)2(CH3) + Al(CH2CHCH2)(CH3)2", "what": "Exchange of ligands in the gas: CH2CHCH2 on Rh changes places with CH3 on the Al of Al(CH3)3.", "abbreviations": {"CH2CHCH2": "allyl"}, "about": "One reaction of two uncharged molecules in the gas. The first is a precursor for atomic layer or chemical vapour deposition, a fragment of one or the product of its earlier exchanges, and the other a co-reactant, etchant, by-product or radical that it may meet. Such reactions run where doses overlap, and are only analogues of those on a surface. The reaction was listed by rule, so the same pair may react faster in another way, and its molecules may never have been made. Each is taken as a monomer, though some, such as BH3 and many of Al's, dimerise. Formulas show which atoms are joined, and no multiple bonds.", "method": {"program": "PySCF 2.15.1, in Gaussian basis sets with density fitting. Elements beyond Kr have scalar-relativistic core potentials, and lighter ones no relativity.", "search": "The learned potential OrbMol-v2 searched each molecule's shapes, conformers and spins. It sought the path from random guesses with the bonds half made, and by drawing the free molecules together, and followed each saddle down on both sides. Isomers of one complex are taken to interconvert freely.", "structures": "The lowest few forms of each molecule and the lowest path's saddles were relaxed in ωB97X-D3(BJ), in def2-TZVP with def2-SVP on C and H. So were that path's intermediates, and the reactants' complex and the deepest one where the potential binds them by over 34 kJ/mol, in one whole spin. That functional also gave the harmonic vibrations (by finite differences), the dipoles, the Mayer bond orders and the Hirshfeld charges, whose free atoms are spherical, spin-restricted Hartree–Fock ones.", "energies": "Single points on those structures in def2-TZVPD, with no counterpoise correction. ωB97M-V is the main method, and each molecule has the spin that is lowest in it. Open shells are unrestricted, and so is a singlet saddle, pair's complex or molecule with a partly filled d shell, where ωB97X-D3(BJ) finds that lower. Those states were tested for stability only in that functional, from which the others start. The d⁰ molecules of Cr, Ru and Os were tested too, unless a doubt says otherwise, but are taken as open shells only where all four functionals prefer that by 8 kJ/mol or more, since exact exchange favours it. Other singlet molecules are restricted and untested. r²SCAN has no exact exchange, and usually puts barriers too low. Spin–orbit coupling is left out, but for the levels of free O, OH and halogen atoms, which are from separate first-order PBE0 runs in our DFT code.", "thermal_terms": "Ideal gases at 1 bar, of rigid rotors with unscaled harmonic vibrations, each in one conformer. The entropy of modes under about 100 cm⁻¹ is damped by Grimme's formula. All the methods share these terms.", "rates": "Transition-state theory from the free reactants over each saddle, with Eckart's tunnelling. That is in series with their meeting, as hard spheres 5 Å across, and with the products' parting, by detailed balance with such a meeting (or for a single product, with its falling apart at kT/h). They're forward rates, in the limit of high pressure, with any complex in a steady state. An error of 10 kJ/mol changes one eightfold at 300 °C. The shared entropies' error can be tenfold too, and isn't in the spread."}, "known_errors": ["Against measurements on small molecules, ωB97M-V missed three of our five marks. Its reaction enthalpies are off by 7 kJ/mol on average (8%) in 27 cases with no transition metal, which passed, and by 20 (24%) in 14 with one, which missed. Its 16 rates of abstraction are off threefold on average, which passed. Its 12 other rates are off twentyfold, and their changes between like cases by 106%, which missed. The worst are its only two of transition metals: Ti(NMe2)4 with NH3 is ten million times too slow, for no known reason, and Fe(CO)4 with H2, which changes spin, 20,000 times too fast. Its 20 activation energies are off by 7 kJ/mol (42%), which missed. In that order CCSD(T), which lacks that Ti case, is off by 6%, 16%, elevenfold, eightfold and 21%. Four more cases have no calculated rate. Nearly all the rates are of silanes and germanes, and none is of Mo, W, Ru, Rh or Ir, nor of an exchange between centres, a silylation, an addition to an oxo or a transfer of O.", "In 47 random cases with a rate, most of them small, a separate search from other random starts gave one over ten times higher in 1 (2%), by 300,000 times, and over ten times lower in 2.", "DFT refines only the potential's lowest saddle for a stage, unless that fails. "], "molecules": {"Rh(CH2CHCH2)3": {"spin": "singlet", "reacting_bonds": ["Rh–C 2.13 Å, order 0.49; summed over that group's 3 donor atoms, 1.77"], "charges_e": ["Rh +0.39"], "dipole_D": 0.42, "symmetry_number": 1}, "Al(CH3)3": {"spin": "singlet", "reacting_bonds": ["Al–C 1.96 Å, order 1.05"], "dipole_D": 0.01, "symmetry_number": 6}, "Rh(CH2CHCH2)2(CH3)": {"spin": "singlet", "reacting_bonds": ["Rh–C 2.03 Å, order 0.98"], "charges_e": ["Rh +0.36"], "dipole_D": 0.27, "symmetry_number": 1}, "Al(CH2CHCH2)(CH3)2": {"spin": "singlet", "reacting_bonds": ["Al–C 2.00 Å, order 0.89; summed over that group's 3 donor atoms, 1.48"], "charges_e": ["Al +0.49"], "dipole_D": 0.7, "symmetry_number": 1}}, "reaction_enthalpy_at_298_K_kJ_mol": {"ωB97M-V": 72.6, "PW6B95-D3(BJ)": 64.8, "PBE0-D3(BJ)": 66.3, "r²SCAN-D4": 63.1, "range": "9.5 kJ/mol, 14% of their mean size", "signs": "agree"}, "of_which_zero_point_kJ_mol": -0.6, "reaction_entropy_at_298_K_J_mol_K": 18.0, "ωB97M-V_reaction_free_energy_at_1_bar_kJ_mol": {"100 °C": 65.7, "200 °C": 63.6, "300 °C": 61.5, "400 °C": 59.3}, "paths": [{"whole_spin": "singlet", "tries": 232, "path": "The lowest found. A lower one may exist.", "stages": [{"saddle_between": "an intermediate with both the old and the new bonds and the products' complex, by descents in DFT", "imaginary_mode_cm-1": "92i", "enthalpy_over_the_free_reactants_at_298_K_kJ_mol": {"ωB97M-V": 52.0, "PW6B95-D3(BJ)": 46.0, "PBE0-D3(BJ)": 50.6, "r²SCAN-D4": 56.4, "range": "10.4 kJ/mol, 20% of their mean size", "signs": "agree"}, "of_which_zero_point_kJ_mol": 14.2, "entropy_at_298_K_J_mol_K": -215.2, "parting": ["Rh–C 2.16 Å, order 0.46; summed over that group's 3 donor atoms, 1.53", "Al–C 2.54 Å, order 0.20"], "forming": ["Rh–C 2.21 Å, order 0.76", "Al–C 2.29 Å, order 0.37"], "other_bonds_between_the_two": ["Rh–Al 2.43 Å, order 0.46", "C–Al 2.75 Å, order 0.13"], "charge_on_the_first_reactants_atoms_e": 0.19, "structure_Å": "Rh 0.00 0.00 0.00; C -0.56 0.05 2.08; H -0.30 -0.92 2.54; H 0.06 0.81 2.59; C -2.00 0.30 2.30; H -2.38 1.30 2.06; C -2.90 -0.59 2.74; H -3.96 -0.34 2.84; H -2.60 -1.61 3.02; C -0.58 -2.11 0.18; H -1.02 -2.22 1.17; H -1.03 -2.83 -0.54; C 0.86 -1.98 0.00; H 1.25 -2.28 -0.97; C 1.70 -1.25 0.83; H 2.71 -1.06 0.47; H 1.55 -1.14 1.90; C -1.33 1.61 -0.57; H -2.35 1.65 -0.18; H -1.25 1.78 -1.65; C -0.29 2.10 0.28; H -0.55 2.38 1.30; C 1.06 1.91 -0.04; H 1.42 2.01 -1.06; H 1.80 2.11 0.75; Al -1.67 -0.96 -1.48; C -1.54 -2.15 -3.04; H -2.43 -2.81 -3.07; H -1.55 -1.57 -3.98; H -0.65 -2.80 -3.08; C -3.56 -0.50 -1.15; H -3.76 -0.24 -0.10; H -4.20 -1.36 -1.42; H -3.88 0.35 -1.78; C 0.62 -0.07 -2.12; H 1.68 0.19 -2.00; H 0.61 -1.02 -2.67; H 0.18 0.69 -2.79"}], "lowest_complexes_found": [{"what": "the reactants' complex", "enthalpy_over_the_free_reactants_at_298_K_kJ_mol": {"ωB97M-V": -38.8, "PW6B95-D3(BJ)": -46.9, "PBE0-D3(BJ)": -32.1, "r²SCAN-D4": -28.7, "range": "18.2 kJ/mol, 50% of their mean size", "signs": "agree"}, "entropy_at_298_K_J_mol_K": -206.8, "parting": ["Rh–C 2.17 Å, order 0.46; summed over that group's 3 donor atoms, 1.80", "Al–C 1.99 Å, order 1.08"], "forming": ["Rh–C 3.91 Å, order 0.00", "Al–C 2.99 Å, order 0.00"], "charge_on_the_first_reactants_atoms_e": 0.35}]}], "rates": {"°C": [100, 200, 300, 400], "log10_rate_constant_cm3_per_molecule_and_s": {"ωB97M-V": [-24.9, -23.1, -21.9, -21.0], "PW6B95-D3(BJ)": [-24.0, -22.4, -21.4, -20.6], "PBE0-D3(BJ)": [-24.7, -23.0, -21.8, -20.9], "r²SCAN-D4": [-25.5, -23.6, -22.3, -21.4], "range": [1.5, 1.2, 0.9, 0.8]}, "ωB97M-V_log10_chance_per_collision": [-15.4, -13.6, -12.5, -11.7], "ωB97M-V_limited_at_300_°C_by": "a saddle", "ωB97M-V_tunnelling_factor_at_the_highest_saddle": [1.0, 1.0, 1.0, 1.0]}, "doubts": ["Some of these results are doubtful; see the notes after them."], "notes_on_the_results": {"doubts": ["On the potential the singlet saddle's descent towards the reactants stops in a strained form, about 32 kJ/mol over them. The way between the two wasn't sought, so the barrier may be higher.", "DFT didn't confirm the potential's lowest saddle for a stage of the singlet path, so the one given is from its next, which was up to 39 kJ/mol higher.", "In DFT the singlet path stops at an intermediate, and the rest of the way wasn't followed, so a higher saddle may have been missed."]}, "run_times": ["search over shapes, conformers and spins, with the learned potential OrbMol-v2 (25 atoms): 241 s on 16 vCPUs (AMD EPYC).", "ωB97X-D3(BJ) relaxations and vibrations, and single points in four functionals, in PySCF, 3 runs (17 to 25 atoms): 401 to 2,402 s each on 8 vCPUs (AMD EPYC).", "search over shapes, conformers and spins, with the learned potential OrbMol-v2, 3 runs (13 to 21 atoms): 26 to 113 s each on 4 vCPUs (AMD EPYC, Intel Xeon).", "ωB97X-D3(BJ) relaxations and vibrations, and single points in four functionals, in PySCF (13 atoms): 320 s on 4 vCPUs (AMD EPYC).", "search for a reaction's path, with the learned potential OrbMol-v2, 2 runs (38 atoms): 3,265 to 3,750 s each on 16 vCPUs (AMD EPYC).", "ωB97X-D3(BJ) saddle search and vibrations, and single points in four functionals, in PySCF (38 atoms): 21,570 s on 16 vCPUs (Intel Xeon).", "ωB97X-D3(BJ) descents from a saddle, in PySCF (38 atoms): 6,518 s on 16 vCPUs (AMD EPYC).", "ωB97X-D3(BJ) relaxation of a complex, its vibrations, and single points in four functionals, in PySCF (38 atoms): 7,326 s on 16 vCPUs (AMD EPYC)."]}